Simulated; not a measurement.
{"series": "P at the Σ3 (112)[1-10] symmetric tilt boundary of bcc metals", "what_changes": "the host", "about": "These values are gathered from the members' own records, and the series may have further members that aren't given here. A pair of members is compared in the methods that have both. The methods disagree on it if two put it in opposite orders, each by more than any stated margin, and it's otherwise too close to tell if one is within that margin. Signs are counted likewise. A percentage is null where the mean size is within the margin. Agreement between methods doesn't show that they're right.", "quantities": [{"quantity": "segregation energy, in eV: the guest's lowest form at the boundary less its lowest in the bulk, so negative where it's bound", "methods_and_checks": ["r²SCAN relaxations, from a learned potential's search, with the other methods as single points on those structures, scaled to their own lattices. They're at 0 K, with one guest in a small periodic cell. In our tests on 14 cases in metals, twice the area moved the lowest segregation energy by 0.04 eV on average (6% of the mean size, and at most 0.20 eV), and the change in the work of separation by 0.05 eV on average (5% of the mean size, and at most 0.39 eV). Harder searches on other potentials found a form over 0.05 eV lower, in the bulk or at the boundary, in none of 40 random cases, and on the faces in 1 of 40. This sort missed its lab check, of segregation energies in metals. Differences between guests' enthalpies in one metal were off by 0.43 eV, or 139% of their measured size. The median of three of our higher-energy boundaries stood for a polycrystal. Ours is the lowest site's energy at 0 K, while a measurement is made hot, and averages over many sites."], "members": [{"member": "Mo", "r²SCAN": -0.47, "PBEsol": -0.39, "RPBE": -0.43}, {"member": "W", "r²SCAN": -0.73, "PBEsol": -0.58, "RPBE": -0.61}], "agreement": {"margin": 0.05, "all methods": {"on_each_member's_sign": {"agree": 2, "disagree": 0}, "on_each_pair's_order": {"agree": 1, "disagree": 0}}, "PBEsol against r²SCAN": {"on_each_member's_sign": {"agree": 2, "disagree": 0}, "on_each_pair's_order": {"agree": 1, "disagree": 0}, "mean_difference": 0.115, "mean_absolute_difference_as_percent_of_the_mean_size": 19.2, "mean_absolute_difference_in_changes_between_members_as_percent_of_their_mean_size": 26.9}, "RPBE against r²SCAN": {"on_each_member's_sign": {"agree": 2, "disagree": 0}, "on_each_pair's_order": {"agree": 1, "disagree": 0}, "mean_difference": 0.08, "mean_absolute_difference_as_percent_of_the_mean_size": 13.3, "mean_absolute_difference_in_changes_between_members_as_percent_of_their_mean_size": 30.8}}}, {"quantity": "change in the ideal work of separation, in eV for each guest, when the boundary is parted into two free faces, with the guest in its lowest form on or just under either face", "methods_and_checks": ["r²SCAN relaxations, from a learned potential's search, with the other methods as single points on those structures, scaled to their own lattices. They're at 0 K, with one guest in a small periodic cell. In our tests on 14 cases in metals, twice the area moved the lowest segregation energy by 0.04 eV on average (6% of the mean size, and at most 0.20 eV), and the change in the work of separation by 0.05 eV on average (5% of the mean size, and at most 0.39 eV). Harder searches on other potentials found a form over 0.05 eV lower, in the bulk or at the boundary, in none of 40 random cases, and on the faces in 1 of 40. This sort passed its lab check, of the sign of a guest's effect on cohesion in metals. Most of those measurements are loose, and the size of the change is unchecked."], "members": [{"member": "Mo", "r²SCAN": -2.18, "PBEsol": -1.97, "RPBE": -2.0}, {"member": "W", "r²SCAN": -3.2, "PBEsol": -2.83, "RPBE": -2.99}], "agreement": {"margin": 0.05, "all methods": {"on_each_member's_sign": {"agree": 2, "disagree": 0}, "on_each_pair's_order": {"agree": 1, "disagree": 0}}, "PBEsol against r²SCAN": {"on_each_member's_sign": {"agree": 2, "disagree": 0}, "on_each_pair's_order": {"agree": 1, "disagree": 0}, "mean_difference": 0.29, "mean_absolute_difference_as_percent_of_the_mean_size": 10.8, "mean_absolute_difference_in_changes_between_members_as_percent_of_their_mean_size": 15.7}, "RPBE against r²SCAN": {"on_each_member's_sign": {"agree": 2, "disagree": 0}, "on_each_pair's_order": {"agree": 1, "disagree": 0}, "mean_difference": 0.195, "mean_absolute_difference_as_percent_of_the_mean_size": 7.2, "mean_absolute_difference_in_changes_between_members_as_percent_of_their_mean_size": 2.9}}}]}